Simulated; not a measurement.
{"formula": "Ag4B9Se9", "space_group": "P-1", "property": "band gap", "method": {"name": "HSE06, without phonons or spin–orbit coupling, but for the values that name the coupling", "program": "dft", "known_error": "In our tests on 80 compounds of Cu or Ag, HSE06 missed the measured gap by 0.35 eV on average, and was usually too narrow."}, "notes": ["Coordinates of k are in the reciprocal axes of the conventional cell."], "values": {"band_gap_eV": 1.73, "gap_type": "indirect", "valence_top_at": "zone-boundary point k = (0, 0, 0.5)", "conduction_bottom_at": "Γ", "least_direct_gap_eV": 2.06, "least_direct_gap_at": "Γ", "band_gap_with_spin_orbit_eV": 1.73}, "structure": {"cell": {"a": 9.585, "b": 9.682, "c": 9.979, "alpha": 80.87, "beta": 84.36, "gamma": 86.18}, "sites": [["Ag", "2i", 0.0521, 0.4051, 0.1024], ["Ag", "2i", 0.391, 0.6179, 0.4934], ["Ag", "2i", 0.3922, 0.6076, 0.0501], ["Ag", "2i", 0.4001, 0.9117, 0.9065], ["B", "2i", 0.0491, 0.829, 0.5349], ["B", "2i", 0.0572, 0.9171, 0.3646], ["B", "2i", 0.0816, 0.9496, 0.644], ["B", "2i", 0.0927, 0.0939, 0.3715], ["B", "2i", 0.1092, 0.1153, 0.5423], ["B", "2i", 0.1666, 0.6631, 0.7748], ["B", "2i", 0.1728, 0.9569, 0.4806], ["B", "2i", 0.2959, 0.3107, 0.3684], ["B", "2i", 0.3442, 0.8483, 0.2568], ["Se", "2i", 0.1126, 0.6291, 0.5967], ["Se", "2i", 0.1545, 0.8314, 0.2079], ["Se", "2i", 0.1661, 0.8578, 0.8145], ["Se", "2i", 0.2198, 0.2117, 0.2332], ["Se", "2i", 0.2367, 0.5022, 0.8992], ["Se", "2i", 0.2444, 0.258, 0.5617], ["Se", "2i", 0.3756, 0.904, 0.4325], ["Se", "2i", 0.4313, 0.4502, 0.3031], ["Se", "2i", 0.488, 0.1845, 0.8655]], "relaxed_in": "r²SCAN", "starting_structure": "a guess, made by putting other elements into another crystal's structure, and relaxing or resizing it with learned potentials"}, "ground_state": {"method": "r²SCAN", "program": "dft", "energy_above_hull_meV_per_atom": 0, "band_gap_eV": 1.21, "magnetic_order": "none"}, "notes_on_the_results": {"notes": ["Spin–orbit coupling doesn't change the gap in r²SCAN on this structure, and so is taken not to change HSE06's.", "The remaining notes are on the crystal's structure and ground state.", "The crystal's relaxation began in space group P1 with 44 atoms in the primitive cell, and ended within 0.03 Å of the higher symmetry of space group P-1."]}, "run_times": {"this_property": ["HSE06 single point with band energies (44 atoms, 8 k-points, bands at 4 k-points): 63 s on 32 vCPUs (AMD EPYC).", "r²SCAN+SOC single point with band energies (44 atoms, 12 k-points, with a search for the band edges over many further k-points): 1.8 min on 16 vCPUs (AMD EPYC).", "Together these used 63 vCPU-minutes.", "Of these, the runs added for a study of the band edges with spin–orbit coupling (methods run: r²SCAN+SOC) used 29 vCPU-minutes.", "A calculation may also rest on runs that weren't added for it."]}}